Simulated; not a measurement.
{"material": "R-3m GeSb₂Te₄(0001) on R-3m CdCN₂(01-12)", "family": "junctions of semiconductors and insulators", "design": {"substrate": "CdCN2", "film": "GeSb2Te4", "fit": 1}, "method": "One abrupt interface between two stoichiometric slabs in vacuum, at 0 K, with the film strained to the substrate. Indices are on the axes of each space group's standard setting. Each crystal was relaxed beforehand in r²SCAN+rVV10 in VASP. The learned potential PET-MAD ranked its faces and endings, and with D3 chose the arrangement, and but for magnetic metals and some other magnets set the film's thinning and inner displacements and each slab's far face, which DFT holds as they are. r²SCAN+rVV10 in our DFT code (PAW, 480 eV, dipole correction) relaxed up to 6 Å on each side of the interface, and the same atoms of each slab alone, for up to three pairs of endings. The values are those of the pair with the highest work of separation less the cost of its two cuts, which is the potential's less what the bare slabs gain in DFT. Band edges are those of the unstrained bulk crystals in HSE06, plus any spin–orbit shift, lined up by the atoms' potentials in each slab's middle, and followed to the interface along any field there. The spin–orbit shifts of GeSb₂Te₄ are HSE06's own, on that build. They're how far the whole zone's edges move, against the mean potential, when the coupling is turned on. The spin–orbit shifts of CdCN₂ are from r²SCAN in VASP.", "check_against_measurements": {"summary": "The valence offsets were compared with published measurements on 103 pairs, whatever face was measured, and the conduction offsets on 40, many of them derived from measured gaps. They were 0.91 and 0.93 eV off (root mean square). Half of the valence offsets were within 0.38 eV, but 19 missed by over 1 eV, and the worst by 3.9 eV. Sorted afterwards, those with a face that is said to be made neutral by a partly filled plane, or with a warning of a field, did no better than predicting no change, and those with a gap of over 6 eV were about 1.2 eV off. The work and the dipole are unchecked. About a fifth of the library was added after this comparison: most of its magnets, ordered alloys and semimetals, every crystal of over 24 atoms, and those with Pr, Nd or a noble gas.", "properties": {"valence offset": {"bar": "missed, with a mean error in a change of 0.92 eV, against a bar of 0.35 and 1.76 for predicting no change", "least_change_taken_as_resolved": "0.95 eV"}, "conduction offset": {"bar": "missed, with a mean error in a change of 0.70 eV, against a bar of 0.35 and 1.42 for predicting no change", "least_change_taken_as_resolved": "0.95 eV"}}}, "known_limit": "Our DFT code often warns that a k-mesh, which is shifted off Γ, lacks the crystal's symmetry. For 107 bulk crystals with that warning, the HSE06 gaps were within 0.1 eV of VASP's. Its effect on the slabs is untested.", "warnings": ["GeSb₂Te₄ is a small ordered cell, which stands for a crystal whose mixed atoms are usually disordered. Its gap and band edges may differ from a random one's by a few tenths of an eV.", "Nothing tests how far the two crystals would react in time, or whether this interface could be grown. Other faces, endings or oxygen contents can give very different values."], "caution": "Some of these results are doubtful; see the notes after them.", "substrate": {"formula": "CdCN2", "space_group": "R-3m", "lattice_lengths_A": [3.533, 3.533, 14.586], "face": "(01-12)", "cells_in_the_ending": 1, "outer_planes_before_relaxing": "N, CdC at 0.5 Å, N at 1.0 Å, N at 2.8 Å", "on_the_relaxed_bare_face": "each element's outermost atom lies at a depth of 0.0 Å for N, 0.3 Å for C and 0.4 Å for Cd", "hse06_gap_eV": 3.6, "r2scan_rvv10_gap_without_spin_orbit_coupling_eV": 2.73, "spin_orbit_coupling_included": true, "bare_ionisation_energy_eV": 5.7, "bare_electron_affinity_eV": 2.11}, "film": {"formula": "GeSb2Te4", "space_group": "R-3m", "lattice_lengths_A": [4.26, 4.26, 41.25], "face": "(0001)", "cells_in_the_ending": 1, "outer_planes_before_relaxing": "Te, Sb at 1.7 Å", "on_the_relaxed_bare_face": "each element's outermost atom lies at a depth of 0.0 Å for Te, 1.7 Å for Sb and 5.5 Å for Ge", "note": "The lattice lengths are the unstrained crystal's, and the bare levels the strained film's.", "hse06_gap_eV": 0.12, "r2scan_rvv10_gap_without_spin_orbit_coupling_eV": 0.31, "spin_orbit_coupling_included": true, "bare_ionisation_energy_eV": 4.45, "bare_electron_affinity_eV": 4.32}, "fit": "5 cells of GeSb₂Te₄(0001) on 4 of CdCN₂(01-12), with [10-10] along [2-1-10], in 74.5 Å² and 182 atoms; the film is strained by −1.0% and −4.2% in the plane and +2.8% along its normal", "values": {"valence_offset_eV": 1.0, "conduction_offset_eV": -2.47, "work_of_separation_J_per_m2": 0.39, "shortest_distance_across_A": 3.18, "interface_dipole_eV": -0.25, "alignment": "straddling (type I), with the lower conduction edge in GeSb₂Te₄ and the higher valence edge in GeSb₂Te₄"}, "standard_errors": {}, "definitions": {"valence_offset_eV": "The film's valence edge less the substrate's.", "conduction_offset_eV": "The film's conduction edge less the substrate's.", "work_of_separation_J_per_m2": "The energy to part the interface into two relaxed slabs, with the film still strained.", "shortest_distance_across_A": "The shortest distance between an atom of the substrate and one of the film.", "interface_dipole_eV": "How far joining raises the film's levels against the substrate's, from where a common vacuum level puts them."}, "search": ["the learned potential PET-MAD, with D3's dispersion, relaxed 32 placings, and has a work of separation of 0.35 J/m² for this one", "CdCN₂ ends, before relaxing and in one cell of its face, in N, CdC at 0.5 Å, N at 1.0 Å, N at 2.8 Å", "GeSb₂Te₄ ends, before relaxing and in one cell of its face, in Te, Sb at 1.7 Å"], "other_endings": [], "bonding": "shortest distance across 3.18 Å (Te–Cd, the film's atom first); contacts within 1.17 times their covalent radii and 0.7 Å of both atoms' shortest: Te–Cd 2.7 per nm² at 3.18–3.30 Å", "structure": {"cell_A": [[-7.066, 0.0, 0.0], [-3.533, -10.545, 0.0], [0.0, 0.0, 60.48]], "symbols": "N Cd C N N Cd C N N Cd C N N Cd C N N Cd C N N Cd C N N Cd C N N Cd C N N Cd C N N Cd C N N Cd C N N Cd C N N Cd C N N Cd C N N Cd C N N Cd C N N Cd C N N Cd C N N Cd C N N Cd C N N Cd C N N Cd C N N Cd C N N Cd C N N Cd C N N Cd C N N Cd C N N Cd C N Te Sb Te Ge Te Sb Te Te Sb Te Ge Te Sb Te Te Sb Te Ge Te Sb Te Te Sb Te Ge Te Sb Te Te Sb Te Ge Te Sb Te Te Sb Te Ge Te Sb Te Te Sb Te Ge Te Sb Te Te Sb Te Ge Te Sb Te Te Sb Te Ge Te Sb Te Te Sb Te Ge Te Sb Te", "substrate_atoms": 112, "positions_from_the_learned_potential_A": [[-5.3, -3.39, 7.51], [-7.06, -2.0, 7.91], [-5.3, -4.57, 7.82], [-5.3, -0.49, 8.16], [-3.53, -2.14, 10.26], [-5.3, -0.65, 10.6], [-7.07, -3.29, 10.67], [-7.06, -4.45, 11.08], [-5.3, -0.96, 12.96], [-7.07, -4.73, 13.43], [-5.3, -2.1, 13.43], [-5.3, -3.23, 13.91], [-3.53, -5.05, 15.78], [-5.3, -3.55, 16.26], [-7.07, -0.91, 16.26], [-7.07, -2.05, 16.73], [-5.3, -3.87, 18.6], [-7.07, -2.37, 19.08], [-5.3, -5.0, 19.08], [-5.3, -0.86, 19.55], [-3.53, -2.65, 21.44], [-5.3, -1.18, 21.9], [-7.06, -3.81, 21.86], [-7.06, -4.96, 22.28], [-5.3, -1.37, 24.34], [-7.06, -5.17, 24.66], [-5.32, -2.56, 24.67], [-5.32, -3.73, 24.99], [-1.76, -3.39, 7.51], [-3.53, -2.0, 7.91], [-1.76, -4.57, 7.82], [-1.76, -0.49, 8.16], [-7.07, -2.14, 10.26], [-1.77, -0.65, 10.6], [-3.53, -3.29, 10.67], [-3.53, -4.45, 11.08], [-1.77, -0.96, 12.96], [-3.53, -4.73, 13.43], [-1.77, -2.1, 13.43], [-1.77, -3.23, 13.91], [-7.07, -5.05, 15.78], [-1.77, -3.55, 16.26], [-3.53, -0.91, 16.26], [-3.53, -2.05, 16.73], [-1.77, -3.87, 18.6], [-3.53, -2.37, 19.08], [-1.77, -5.0, 19.08], [-1.77, -0.86, 19.55], [-7.07, -2.66, 21.45], [-1.77, -1.18, 21.9], [-3.53, -3.8, 21.85], [-3.53, -4.95, 22.27], [-1.76, -1.36, 24.33], [-3.53, -5.12, 24.62], [-1.75, -2.55, 24.66], [-1.74, -3.73, 24.97], [-5.3, -8.67, 7.51], [-7.06, -7.28, 7.91], [-5.3, -9.84, 7.82], [-5.3, -5.76, 8.16], [-3.53, -7.41, 10.26], [-5.3, -5.92, 10.6], [-7.07, -8.57, 10.67], [-7.06, -9.72, 11.08], [-5.3, -6.24, 12.96], [-7.07, -10.01, 13.43], [-5.3, -7.37, 13.43], [-5.3, -8.5, 13.91], [-3.53, -10.33, 15.78], [-5.3, -8.82, 16.26], [-7.07, -6.19, 16.26], [-7.07, -7.32, 16.73], [-5.3, -9.14, 18.6], [-7.07, -7.64, 19.08], [-5.3, -10.28, 19.08], [-5.3, -6.14, 19.55], [-3.53, -7.92, 21.44], [-5.3, -6.45, 21.9], [-7.07, -9.08, 21.86], [-7.06, -10.23, 22.28], [-5.28, -6.64, 24.33], [-7.07, -10.43, 24.65], [-5.29, -7.83, 24.67], [-5.3, -9.0, 24.99], [-8.83, -8.67, 7.51], [-3.53, -7.28, 7.91], [-8.83, -9.84, 7.82], [-8.83, -5.76, 8.16], [-7.07, -7.41, 10.26], [-8.83, -5.92, 10.6], [-3.53, -8.57, 10.67], [-3.53, -9.72, 11.08], [-8.83, -6.24, 12.96], [-3.53, -10.01, 13.43], [-8.83, -7.37, 13.43], [-8.83, -8.5, 13.91], [-7.07, -10.33, 15.78], [-8.83, -8.82, 16.26], [-3.53, -6.19, 16.26], [-3.53, -7.32, 16.73], [-8.83, -9.14, 18.6], [-3.53, -7.64, 19.08], [-8.83, -10.28, 19.08], [-8.83, -6.14, 19.55], [-7.07, -7.93, 21.44], [-8.83, -6.44, 21.9], [-3.53, -9.08, 21.84], [-3.53, -10.23, 22.25], [-8.85, -6.63, 24.33], [-3.53, -10.41, 24.61], [-8.84, -7.83, 24.65], [-8.83, -9.0, 24.95], [-0.97, -0.13, 52.97], [-6.89, -2.24, 51.23], [-5.74, -0.13, 49.16], [-1.07, -0.13, 47.47], [-6.97, -2.24, 45.74], [-2.26, -2.24, 43.67], [-1.11, -0.13, 41.93], [-6.92, -2.24, 38.87], [-5.76, -0.13, 37.12], [-1.06, -0.13, 35.06], [-6.96, -2.24, 33.33], [-2.28, -2.24, 31.64], [-1.14, -0.14, 29.56], [-7.06, -2.2, 27.8], [-4.5, -2.24, 52.97], [-3.35, -4.35, 51.23], [-2.21, -2.24, 49.16], [-4.6, -2.24, 47.47], [-3.44, -4.35, 45.74], [-5.8, -4.35, 43.67], [-4.64, -2.24, 41.93], [-3.39, -4.35, 38.87], [-2.23, -2.24, 37.12], [-4.59, -2.24, 35.06], [-3.42, -4.35, 33.33], [-5.81, -4.34, 31.65], [-4.71, -2.25, 29.57], [-3.52, -4.39, 27.85], [-4.5, -6.46, 52.97], [-3.35, -8.57, 51.23], [-2.21, -6.45, 49.16], [-4.6, -6.46, 47.47], [-3.44, -8.57, 45.74], [-5.8, -8.57, 43.67], [-4.64, -6.46, 41.93], [-3.39, -8.57, 38.87], [-2.23, -6.46, 37.12], [-4.59, -6.46, 35.06], [-3.42, -8.57, 33.33], [-5.81, -8.57, 31.68], [-4.69, -6.47, 29.57], [-3.52, -8.56, 27.85], [-8.04, -4.35, 52.97], [-6.89, -6.46, 51.23], [-5.74, -4.35, 49.16], [-8.14, -4.35, 47.47], [-6.97, -6.46, 45.74], [-2.26, -6.46, 43.67], [-8.17, -4.35, 41.93], [-6.92, -6.46, 38.87], [-5.76, -4.35, 37.12], [-8.13, -4.35, 35.06], [-6.96, -6.46, 33.33], [-2.29, -6.45, 31.61], [-8.2, -4.35, 29.53], [-7.05, -6.43, 27.75], [-8.04, -8.56, 52.97], [-3.35, -0.13, 51.23], [-5.74, -8.56, 49.16], [-8.14, -8.57, 47.47], [-3.44, -0.13, 45.74], [-5.8, -0.13, 43.67], [-8.17, -8.57, 41.93], [-3.39, -0.13, 38.87], [-5.76, -8.57, 37.12], [-8.13, -8.57, 35.06], [-3.42, -0.13, 33.33], [-5.81, -0.12, 31.6], [-8.23, -8.56, 29.54], [-3.53, -0.16, 27.82]], "relaxed_positions_A": [[-5.3, -3.39, 7.51], [-7.06, -2.0, 7.91], [-5.3, -4.57, 7.82], [-5.3, -0.49, 8.16], [-3.53, -2.14, 10.26], [-5.3, -0.65, 10.6], [-7.07, -3.29, 10.67], [-7.06, -4.45, 11.08], [-5.3, -0.96, 12.96], [-7.07, -4.73, 13.43], [-5.3, -2.1, 13.43], [-5.3, -3.23, 13.91], [-3.53, -5.05, 15.78], [-5.3, -3.55, 16.26], [-7.07, -0.91, 16.26], [-7.07, -2.05, 16.73], [-5.3, -3.87, 18.6], [-7.07, -2.37, 19.08], [-5.3, -5.0, 19.08], [-5.3, -0.86, 19.55], [-3.53, -2.65, 21.43], [-5.3, -1.17, 21.9], [-7.06, -3.81, 21.87], [-7.06, -4.96, 22.3], [-5.31, -1.38, 24.31], [-7.06, -5.17, 24.66], [-5.31, -2.57, 24.66], [-5.32, -3.73, 25.01], [-1.76, -3.39, 7.51], [-3.53, -2.0, 7.91], [-1.76, -4.57, 7.82], [-1.76, -0.49, 8.16], [-7.07, -2.14, 10.26], [-1.77, -0.65, 10.6], [-3.53, -3.29, 10.67], [-3.53, -4.45, 11.08], [-1.77, -0.96, 12.96], [-3.53, -4.73, 13.43], [-1.77, -2.1, 13.43], [-1.77, -3.23, 13.91], [-7.07, -5.05, 15.78], [-1.77, -3.55, 16.26], [-3.53, -0.91, 16.26], [-3.53, -2.05, 16.73], [-1.77, -3.87, 18.6], [-3.53, -2.37, 19.08], [-1.77, -5.0, 19.08], [-1.77, -0.86, 19.55], [-7.07, -2.66, 21.44], [-1.77, -1.17, 21.9], [-3.53, -3.8, 21.86], [-3.53, -4.95, 22.29], [-1.76, -1.37, 24.3], [-3.53, -5.14, 24.63], [-1.75, -2.56, 24.65], [-1.75, -3.73, 25.0], [-5.3, -8.67, 7.51], [-7.06, -7.28, 7.91], [-5.3, -9.84, 7.82], [-5.3, -5.76, 8.16], [-3.53, -7.41, 10.26], [-5.3, -5.92, 10.6], [-7.07, -8.57, 10.67], [-7.06, -9.72, 11.08], [-5.3, -6.24, 12.96], [-7.07, -10.01, 13.43], [-5.3, -7.37, 13.43], [-5.3, -8.5, 13.91], [-3.53, -10.33, 15.78], [-5.3, -8.82, 16.26], [-7.07, -6.19, 16.26], [-7.07, -7.32, 16.73], [-5.3, -9.14, 18.6], [-7.07, -7.64, 19.08], [-5.3, -10.28, 19.08], [-5.3, -6.14, 19.55], [-3.53, -7.92, 21.43], [-5.3, -6.44, 21.9], [-7.07, -9.08, 21.87], [-7.06, -10.23, 22.3], [-5.28, -6.65, 24.31], [-7.06, -10.43, 24.64], [-5.29, -7.84, 24.66], [-5.29, -9.01, 25.01], [-8.83, -8.67, 7.51], [-3.53, -7.28, 7.91], [-8.83, -9.84, 7.82], [-8.83, -5.76, 8.16], [-7.07, -7.41, 10.26], [-8.83, -5.92, 10.6], [-3.53, -8.57, 10.67], [-3.53, -9.72, 11.08], [-8.83, -6.24, 12.96], [-3.53, -10.01, 13.43], [-8.83, -7.37, 13.43], [-8.83, -8.5, 13.91], [-7.07, -10.33, 15.78], [-8.83, -8.82, 16.26], [-3.53, -6.19, 16.26], [-3.53, -7.32, 16.73], [-8.83, -9.14, 18.6], [-3.53, -7.64, 19.08], [-8.83, -10.28, 19.08], [-8.83, -6.14, 19.55], [-7.07, -7.93, 21.44], [-8.83, -6.44, 21.9], [-3.53, -9.08, 21.85], [-3.53, -10.23, 22.28], [-8.85, -6.65, 24.31], [-3.53, -10.43, 24.61], [-8.84, -7.84, 24.65], [-8.83, -9.01, 24.98], [-0.97, -0.13, 52.97], [-6.88, -2.24, 51.22], [-5.74, -0.13, 49.16], [-1.07, -0.13, 47.46], [-6.97, -2.24, 45.73], [-2.26, -2.24, 43.67], [-1.11, -0.13, 41.92], [-6.92, -2.24, 38.86], [-5.76, -0.13, 37.11], [-1.06, -0.13, 35.05], [-6.96, -2.24, 33.32], [-2.28, -2.24, 31.62], [-1.14, -0.14, 29.56], [-7.06, -2.19, 27.79], [-4.5, -2.24, 52.97], [-3.35, -4.35, 51.22], [-2.21, -2.24, 49.16], [-4.6, -2.24, 47.46], [-3.44, -4.35, 45.73], [-5.8, -4.35, 43.67], [-4.64, -2.24, 41.92], [-3.38, -4.35, 38.86], [-2.23, -2.24, 37.11], [-4.59, -2.24, 35.05], [-3.42, -4.35, 33.32], [-5.82, -4.34, 31.64], [-4.71, -2.25, 29.56], [-3.53, -4.4, 27.84], [-4.5, -6.46, 52.97], [-3.35, -8.57, 51.22], [-2.21, -6.46, 49.16], [-4.6, -6.46, 47.46], [-3.44, -8.57, 45.73], [-5.8, -8.57, 43.67], [-4.64, -6.46, 41.92], [-3.38, -8.57, 38.86], [-2.23, -6.46, 37.11], [-4.59, -6.46, 35.05], [-3.42, -8.57, 33.32], [-5.82, -8.57, 31.66], [-4.69, -6.47, 29.58], [-3.53, -8.55, 27.84], [-8.04, -4.35, 52.97], [-6.88, -6.46, 51.22], [-5.74, -4.35, 49.16], [-8.13, -4.35, 47.46], [-6.97, -6.46, 45.73], [-2.26, -6.46, 43.67], [-8.17, -4.35, 41.92], [-6.92, -6.46, 38.86], [-5.76, -4.35, 37.11], [-8.12, -4.35, 35.05], [-6.96, -6.46, 33.32], [-2.28, -6.46, 31.58], [-8.21, -4.36, 29.51], [-7.05, -6.44, 27.76], [-8.04, -8.57, 52.97], [-3.35, -0.13, 51.22], [-5.74, -8.56, 49.16], [-8.13, -8.57, 47.46], [-3.44, -0.13, 45.73], [-5.8, -0.13, 43.67], [-8.17, -8.57, 41.92], [-3.38, -0.13, 38.86], [-5.76, -8.57, 37.11], [-8.12, -8.57, 35.05], [-3.42, -0.13, 33.32], [-5.81, -0.12, 31.58], [-8.24, -8.56, 29.53], [-3.53, -0.16, 27.81]], "largest_force_eV_per_A": 0.023}, "notes_on_the_results": {"warnings": ["Spin–orbit coupling may close or invert GeSb₂Te₄'s gap, so its edges may be out by a few tenths of an eV.", "The comparison with measurements had no search of the whole zone, and took every spin–orbit shift from r²SCAN, so it doesn't test how the edges of GeSb₂Te₄ are found here."]}, "run_times": ["structure search with the learned potential PET-MAD and D3 (182 atoms): 351 s on 16 vCPUs (Intel Xeon).", "r²SCAN+rVV10 potentials and edges of a bulk crystal in our DFT code, 2 runs (4 to 7 atoms): 4 to 18 s each on 16 vCPUs (AMD EPYC, Intel Xeon).", "HSE06 band edges of a bulk crystal in our DFT code, 2 runs (4 to 7 atoms): 6 to 31 s each on 16 vCPUs (AMD EPYC).", "r²SCAN+rVV10 relaxation of a slab in our DFT code, 3 runs (70 to 182 atoms): 107 to 617 s each on 16 vCPUs (AMD EPYC).", "r²SCAN+rVV10 single point of a slab in our DFT code, 3 runs (70 to 182 atoms): 44 to 303 s each on 16 vCPUs (AMD EPYC, Intel Xeon).", "HSE06 band edges of CdCN₂, at listed points and over the zone, in our DFT code (4 atoms): 9 s on 16 vCPUs (AMD EPYC).", "HSE06 band edges of GeSb₂Te₄, at listed points and over the zone, in our DFT code (7 atoms): 35 s on 16 vCPUs (Intel Xeon).", "HSE06 band edges of GeSb₂Te₄ over the zone, without and with spin–orbit coupling, each started from r²SCAN, in our DFT code (7 atoms): 131 s on 16 vCPUs (Intel Xeon)."]}